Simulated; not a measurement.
{"material": "Pnma Cd₂GeAs₄(100) on P-3m1 SnSe₂(0001)", "family": "junctions of semiconductors and insulators", "design": {"substrate": "SnSe2", "film": "Cd2GeAs4", "fit": 1}, "method": "One abrupt interface between two stoichiometric slabs in vacuum, at 0 K, with the film strained to the substrate. Indices are on the axes of each space group's standard setting. Each crystal was relaxed beforehand in r²SCAN+rVV10 in VASP. The learned potential PET-MAD ranked its faces and endings, and with D3 chose the arrangement, and but for magnetic metals and some other magnets set the film's thinning and inner displacements and each slab's far face, which DFT holds as they are. r²SCAN+rVV10 in our DFT code (PAW, 480 eV, dipole correction) relaxed up to 6 Å on each side of the interface, and the same atoms of each slab alone, for up to three pairs of endings. The values are those of the pair with the highest work of separation less the cost of its two cuts, which is the potential's less what the bare slabs gain in DFT. Band edges are those of the unstrained bulk crystals in HSE06, plus any spin–orbit shift, lined up by the atoms' potentials in each slab's middle, and followed to the interface along any field there. The spin–orbit shifts of SnSe₂ and Cd₂GeAs₄ are from r²SCAN in VASP.", "check_against_measurements": {"summary": "The valence offsets were compared with published measurements on 103 pairs, whatever face was measured, and the conduction offsets on 40, many of them derived from measured gaps. They were 0.91 and 0.93 eV off (root mean square). Half of the valence offsets were within 0.38 eV, but 19 missed by over 1 eV, and the worst by 3.9 eV. Sorted afterwards, those with a face that is said to be made neutral by a partly filled plane, or with a warning of a field, did no better than predicting no change, and those with a gap of over 6 eV were about 1.2 eV off. The work and the dipole are unchecked. About a fifth of the library was added after this comparison: most of its magnets, ordered alloys and semimetals, every crystal of over 24 atoms, and those with Pr, Nd or a noble gas.", "properties": {"valence offset": {"bar": "missed, with a mean error in a change of 0.92 eV, against a bar of 0.35 and 1.76 for predicting no change", "least_change_taken_as_resolved": "0.95 eV"}, "conduction offset": {"bar": "missed, with a mean error in a change of 0.70 eV, against a bar of 0.35 and 1.42 for predicting no change", "least_change_taken_as_resolved": "0.95 eV"}}}, "warnings": ["Only those faces of Cd₂GeAs₄ that have small cells were tried, so it may have one of lower energy.", "Nothing tests how far the two crystals would react in time, or whether this interface could be grown. Other faces, endings or oxygen contents can give very different values."], "caution": "Some of these results are doubtful; see the notes after them.", "substrate": {"formula": "SnSe2", "space_group": "P-3m1", "lattice_lengths_A": [3.835, 3.835, 6.22], "face": "(0001)", "cells_in_the_ending": 1, "outer_planes_before_relaxing": "Se, Sn at 1.6 Å", "on_the_relaxed_bare_face": "each element's outermost atom lies at a depth of 0.0 Å for Se and 1.6 Å for Sn", "hse06_gap_eV": 1.25, "r2scan_rvv10_gap_without_spin_orbit_coupling_eV": 0.89, "spin_orbit_coupling_included": true, "bare_ionisation_energy_eV": 6.45, "bare_electron_affinity_eV": 5.2}, "film": {"formula": "Cd2GeAs4", "space_group": "Pnma", "lattice_lengths_A": [7.23, 7.416, 12.73], "face": "(100)", "cells_in_the_ending": 1, "outer_planes_before_relaxing": "Cd₂GeAs₂, As₂ at 0.5 Å, GeAs₂ at 1.2 Å, Cd₂As₂ at 1.5 Å", "on_the_relaxed_bare_face": "each element's outermost atom lies at a depth of 0.0 Å for Ge, 0.0 Å for As and 1.0 Å for Cd", "note": "The lattice lengths are the unstrained crystal's, and the bare levels the strained film's.", "hse06_gap_eV": 0.73, "r2scan_rvv10_gap_without_spin_orbit_coupling_eV": 0.57, "spin_orbit_coupling_included": true, "bare_ionisation_energy_eV": 4.99, "bare_electron_affinity_eV": 4.26}, "fit": "1 cell of Cd₂GeAs₄(100) on 8 of SnSe₂(0001), with [010] along [11-20], in 101.9 Å² and 194 atoms; the film is strained by +4.3% and +3.4% in the plane and −2.7% along its normal", "values": {"valence_offset_eV": 0.71, "conduction_offset_eV": 0.19, "work_of_separation_J_per_m2": 0.5, "shortest_distance_across_A": 2.93, "interface_dipole_eV": -0.75, "alignment": "staggered (type II), with the lower conduction edge in SnSe₂ and the higher valence edge in Cd₂GeAs₄"}, "standard_errors": {"valence_offset_eV": 0.2, "conduction_offset_eV": 0.2, "interface_dipole_eV": 0.2}, "definitions": {"valence_offset_eV": "The film's valence edge less the substrate's.", "conduction_offset_eV": "The film's conduction edge less the substrate's.", "work_of_separation_J_per_m2": "The energy to part the interface into two relaxed slabs, with the film still strained.", "shortest_distance_across_A": "The shortest distance between an atom of the substrate and one of the film.", "interface_dipole_eV": "How far joining raises the film's levels against the substrate's, from where a common vacuum level puts them.", "standard_errors": "Rough allowances for tied endings, a field in a slab, charge in r²SCAN's bands or a semimetal's gap on the k-mesh. They aren't statistical, and leave out the method's own error."}, "search": ["the learned potential PET-MAD, with D3's dispersion, relaxed 32 placings, and has a work of separation of 0.48 J/m² for this one", "SnSe₂ ends, before relaxing and in one cell of its face, in Se, Sn at 1.6 Å", "Cd₂GeAs₄ ends, before relaxing and in one cell of its face, in Cd₂GeAs₂, As₂ at 0.5 Å, GeAs₂ at 1.2 Å, Cd₂As₂ at 1.5 Å"], "other_endings": [], "bonding": "shortest distance across 2.93 Å (Cd–Se, the film's atom first); contacts within 1.17 times their covalent radii and 0.7 Å of both atoms' shortest: Cd–Se 2.0 per nm² at 2.93 Å", "structure": {"cell_A": [[7.669, 0.0, 0.0], [0.0, 13.283, 0.0], [0.0, 0.0, 60.48]], "symbols": "Se Sn Se Se Sn Se Se Sn Se Se Sn Se Se Sn Se Se Sn Se Se Sn Se Se Sn Se Se Sn Se Se Sn Se Se Sn Se Se Sn Se Se Sn Se Se Sn Se Se Sn Se Se Sn Se Se Sn Se Se Sn Se Se Sn Se Se Sn Se Se Sn Se Se Sn Se Se Sn Se Se Sn Se Se Sn Se Se Sn Se Se Sn Se Se Sn Se Se Sn Se Se Sn Se Se Sn Se Se Sn Se As As Cd Cd Ge As As As As Ge Cd Cd As As As As Cd Cd Ge As As As As Ge Cd Cd As As As As Cd Cd Ge As As As As Ge Cd Cd As As As As Cd Cd Ge As As As As Ge Cd Cd As As As As Cd Cd Ge As As As As Ge Cd Cd As As As As Cd Cd Ge As As As As Ge Cd Cd As As As As Cd Cd Ge As As As As Ge Cd Cd As As", "substrate_atoms": 96, "positions_from_the_learned_potential_A": [[1.92, 1.11, 6.93], [0.01, 0.0, 8.5], [0.0, 2.22, 10.07], [1.92, 1.11, 13.11], [0.0, 0.0, 14.68], [0.0, 2.21, 16.26], [1.92, 1.11, 19.33], [0.0, 0.0, 20.9], [0.0, 2.21, 22.48], [1.89, 1.11, 25.43], [7.63, 13.28, 26.95], [7.62, 2.24, 28.6], [5.76, 1.11, 6.93], [3.84, 0.0, 8.5], [3.84, 2.22, 10.07], [5.75, 1.11, 13.11], [3.83, -0.0, 14.68], [3.83, 2.21, 16.26], [5.75, 1.11, 19.33], [3.83, -0.0, 20.9], [3.83, 2.21, 22.48], [5.7, 1.11, 25.43], [3.79, 0.0, 26.99], [3.78, 2.25, 28.62], [3.84, 4.43, 6.93], [1.93, 3.32, 8.5], [1.92, 5.54, 10.07], [3.83, 4.43, 13.11], [1.92, 3.32, 14.68], [1.92, 5.53, 16.26], [3.83, 4.43, 19.33], [1.92, 3.32, 20.9], [1.92, 5.53, 22.48], [3.8, 4.45, 25.49], [1.87, 3.28, 27.02], [1.88, 5.56, 28.7], [1.92, 7.75, 6.93], [0.01, 6.64, 8.5], [0.0, 8.86, 10.07], [1.92, 7.75, 13.11], [0.0, 6.64, 14.68], [0.0, 8.86, 16.26], [1.92, 7.75, 19.33], [0.0, 6.64, 20.9], [0.0, 8.86, 22.48], [1.87, 7.74, 25.49], [7.64, 6.65, 27.07], [7.64, 8.82, 28.69], [0.01, 4.43, 6.93], [5.76, 3.32, 8.5], [5.76, 5.54, 10.07], [0.0, 4.43, 13.11], [5.75, 3.32, 14.68], [5.75, 5.53, 16.26], [0.0, 4.43, 19.33], [5.75, 3.32, 20.9], [5.75, 5.53, 22.48], [7.63, 4.46, 25.5], [5.71, 3.28, 27.02], [5.71, 5.56, 28.7], [5.76, 7.75, 6.93], [3.84, 6.64, 8.5], [3.84, 8.86, 10.07], [5.75, 7.75, 13.11], [3.83, 6.64, 14.68], [3.83, 8.86, 16.26], [5.75, 7.75, 19.33], [3.83, 6.64, 20.9], [3.83, 8.86, 22.48], [5.73, 7.74, 25.49], [3.8, 6.65, 27.05], [3.8, 8.78, 28.65], [3.84, 11.07, 6.93], [1.93, 9.97, 8.5], [1.92, 12.18, 10.07], [3.83, 11.07, 13.11], [1.92, 9.96, 14.68], [1.92, 12.18, 16.26], [3.83, 11.07, 19.33], [1.92, 9.96, 20.9], [1.92, 12.18, 22.48], [3.8, 11.04, 25.46], [1.88, 9.97, 27.0], [1.83, 12.18, 28.58], [0.01, 11.07, 6.93], [5.76, 9.97, 8.5], [5.76, 12.18, 10.07], [0.0, 11.07, 13.11], [5.75, 9.96, 14.68], [5.75, 12.18, 16.26], [0.0, 11.07, 19.33], [5.75, 9.96, 20.9], [5.75, 12.18, 22.48], [7.63, 11.03, 25.43], [5.72, 9.97, 27.0], [5.75, 12.18, 28.58], [7.56, 13.05, 53.36], [7.56, 5.68, 53.55], [5.99, 3.66, 52.65], [1.46, 3.67, 52.65], [3.73, 13.04, 53.29], [1.85, 9.66, 53.0], [5.6, 9.66, 53.0], [1.74, 0.99, 52.27], [5.71, 0.98, 52.27], [7.56, 10.87, 52.08], [5.77, 7.06, 52.04], [1.68, 7.05, 52.04], [3.72, 4.96, 51.99], [3.73, 10.8, 51.93], [7.57, 4.26, 49.86], [7.56, 11.5, 49.7], [5.8, 0.4, 49.69], [1.65, 0.4, 49.69], [3.73, 4.31, 49.66], [1.88, 7.61, 49.39], [5.58, 7.62, 49.39], [1.73, 3.03, 48.8], [5.73, 3.04, 48.8], [7.56, 6.38, 48.53], [5.49, 10.25, 48.49], [1.95, 10.25, 48.5], [3.73, 12.42, 48.5], [3.73, 6.38, 48.29], [7.55, 13.02, 46.39], [7.56, 5.77, 46.18], [5.79, 3.6, 46.17], [1.66, 3.6, 46.18], [3.73, 13.02, 46.14], [1.89, 9.68, 45.88], [5.56, 9.68, 45.87], [1.72, 0.98, 45.28], [5.73, 0.99, 45.28], [7.56, 10.92, 45.01], [5.5, 7.06, 44.97], [1.95, 7.06, 44.98], [3.73, 4.89, 44.97], [3.72, 10.92, 44.76], [7.57, 4.28, 42.87], [7.55, 11.53, 42.66], [5.79, 0.43, 42.65], [1.66, 0.42, 42.66], [3.73, 4.28, 42.62], [1.89, 7.63, 42.35], [5.56, 7.63, 42.35], [1.73, 3.03, 41.76], [5.73, 3.04, 41.76], [7.56, 6.38, 41.5], [5.49, 10.25, 41.45], [1.95, 10.25, 41.46], [3.73, 12.42, 41.46], [3.73, 6.38, 41.25], [7.55, 13.02, 39.35], [7.56, 5.77, 39.14], [5.79, 3.6, 39.14], [1.66, 3.6, 39.14], [3.73, 13.02, 39.11], [1.89, 9.68, 38.84], [5.56, 9.68, 38.84], [1.72, 0.98, 38.24], [5.73, 0.99, 38.24], [7.56, 10.92, 37.97], [5.5, 7.06, 37.94], [1.95, 7.06, 37.94], [3.73, 4.89, 37.94], [3.72, 10.92, 37.73], [7.57, 4.28, 35.84], [7.55, 11.53, 35.62], [5.79, 0.43, 35.62], [1.66, 0.42, 35.62], [3.73, 4.28, 35.59], [1.89, 7.63, 35.32], [5.56, 7.63, 35.32], [1.74, 3.05, 34.75], [5.72, 3.06, 34.74], [7.56, 6.36, 34.43], [5.46, 10.3, 34.51], [1.98, 10.3, 34.5], [3.73, 12.52, 34.45], [3.73, 6.36, 34.32], [7.6, 0.18, 32.27], [7.57, 5.8, 32.06], [5.68, 3.78, 32.14], [1.78, 3.78, 32.14], [3.75, 0.05, 32.13], [1.88, 9.98, 31.89], [5.66, 9.98, 31.9], [1.83, 1.28, 31.13], [5.69, 1.27, 31.13], [7.6, 11.27, 31.0], [5.69, 7.48, 30.94], [1.76, 7.48, 30.94], [3.73, 5.81, 31.96], [3.77, 11.16, 30.83]], "relaxed_positions_A": [[1.92, 1.11, 6.93], [0.01, 0.0, 8.5], [0.0, 2.22, 10.07], [1.92, 1.11, 13.11], [0.0, 0.0, 14.68], [0.0, 2.21, 16.26], [1.92, 1.11, 19.33], [0.0, 0.0, 20.9], [0.0, 2.21, 22.48], [1.87, 1.1, 25.46], [7.63, 13.3, 27.03], [7.62, 2.23, 28.64], [5.76, 1.11, 6.93], [3.84, 0.0, 8.5], [3.84, 2.22, 10.07], [5.75, 1.11, 13.11], [3.83, 0.0, 14.68], [3.83, 2.21, 16.26], [5.75, 1.11, 19.33], [3.83, 0.0, 20.9], [3.83, 2.21, 22.48], [5.72, 1.1, 25.45], [3.79, 0.02, 27.04], [3.79, 2.26, 28.66], [3.84, 4.43, 6.93], [1.93, 3.32, 8.5], [1.92, 5.54, 10.07], [3.83, 4.43, 13.11], [1.92, 3.32, 14.68], [1.92, 5.53, 16.26], [3.83, 4.43, 19.33], [1.92, 3.32, 20.9], [1.92, 5.53, 22.48], [3.79, 4.48, 25.49], [1.87, 3.29, 27.02], [1.89, 5.53, 28.75], [1.92, 7.75, 6.93], [0.01, 6.64, 8.5], [0.0, 8.86, 10.07], [1.92, 7.75, 13.11], [0.0, 6.64, 14.68], [0.0, 8.86, 16.26], [1.92, 7.75, 19.33], [0.0, 6.64, 20.9], [0.0, 8.86, 22.48], [1.87, 7.75, 25.56], [7.62, 6.64, 27.14], [7.62, 8.85, 28.77], [0.01, 4.43, 6.93], [5.76, 3.32, 8.5], [5.76, 5.54, 10.07], [0.0, 4.43, 13.11], [5.75, 3.32, 14.68], [5.75, 5.53, 16.26], [0.0, 4.43, 19.33], [5.75, 3.32, 20.9], [5.75, 5.53, 22.48], [7.63, 4.49, 25.52], [5.71, 3.29, 27.02], [5.69, 5.53, 28.75], [5.76, 7.75, 6.93], [3.84, 6.64, 8.5], [3.84, 8.86, 10.07], [5.75, 7.75, 13.11], [3.83, 6.64, 14.68], [3.83, 8.86, 16.26], [5.75, 7.75, 19.33], [3.83, 6.64, 20.9], [3.83, 8.86, 22.48], [5.71, 7.75, 25.56], [3.79, 6.63, 27.1], [3.79, 8.77, 28.72], [3.84, 11.07, 6.93], [1.93, 9.97, 8.5], [1.92, 12.18, 10.07], [3.83, 11.07, 13.11], [1.92, 9.96, 14.68], [1.92, 12.18, 16.26], [3.83, 11.07, 19.33], [1.92, 9.96, 20.9], [1.92, 12.18, 22.48], [3.79, 11.03, 25.51], [1.87, 9.97, 27.08], [1.84, 12.22, 28.66], [0.01, 11.07, 6.93], [5.76, 9.97, 8.5], [5.76, 12.18, 10.07], [0.0, 11.07, 13.11], [5.75, 9.96, 14.68], [5.75, 12.18, 16.26], [0.0, 11.07, 19.33], [5.75, 9.96, 20.9], [5.75, 12.18, 22.48], [7.63, 11.05, 25.51], [5.71, 9.97, 27.08], [5.74, 12.22, 28.66], [7.59, 13.06, 53.37], [7.59, 5.7, 53.56], [6.02, 3.67, 52.66], [1.48, 3.68, 52.67], [3.75, 13.05, 53.3], [1.88, 9.67, 53.01], [5.63, 9.67, 53.02], [1.77, 1.0, 52.29], [5.74, 1.0, 52.28], [7.58, 10.88, 52.09], [5.8, 7.07, 52.05], [1.7, 7.07, 52.05], [3.75, 4.97, 52.0], [3.75, 10.82, 51.94], [7.59, 4.27, 49.87], [7.58, 11.51, 49.71], [5.83, 0.41, 49.7], [1.67, 0.41, 49.7], [3.76, 4.32, 49.67], [1.91, 7.63, 49.41], [5.61, 7.63, 49.4], [1.75, 3.04, 48.81], [5.76, 3.05, 48.81], [7.59, 6.4, 48.54], [5.52, 10.26, 48.5], [1.98, 10.26, 48.51], [3.75, 12.43, 48.51], [3.76, 6.4, 48.3], [7.58, 13.03, 46.4], [7.59, 5.78, 46.19], [5.82, 3.61, 46.18], [1.69, 3.61, 46.19], [3.75, 13.03, 46.15], [1.92, 9.69, 45.89], [5.59, 9.69, 45.88], [1.75, 0.99, 45.29], [5.75, 1.0, 45.29], [7.59, 10.93, 45.02], [5.53, 7.07, 44.98], [1.98, 7.07, 44.99], [3.75, 4.9, 44.98], [3.75, 10.93, 44.77], [7.59, 4.3, 42.89], [7.58, 11.54, 42.67], [5.82, 0.44, 42.66], [1.69, 0.43, 42.67], [3.75, 4.29, 42.63], [1.92, 7.64, 42.36], [5.59, 7.64, 42.36], [1.75, 3.04, 41.77], [5.76, 3.05, 41.77], [7.59, 6.4, 41.51], [5.52, 10.26, 41.46], [1.98, 10.26, 41.47], [3.75, 12.43, 41.47], [3.76, 6.4, 41.26], [7.58, 13.03, 39.36], [7.59, 5.78, 39.15], [5.82, 3.61, 39.15], [1.69, 3.61, 39.15], [3.75, 13.03, 39.12], [1.92, 9.69, 38.85], [5.59, 9.69, 38.85], [1.75, 0.99, 38.26], [5.75, 1.0, 38.25], [7.59, 10.93, 37.98], [5.53, 7.07, 37.95], [1.98, 7.07, 37.95], [3.75, 4.9, 37.95], [3.75, 10.93, 37.74], [7.59, 4.3, 35.85], [7.58, 11.54, 35.63], [5.82, 0.44, 35.63], [1.69, 0.43, 35.63], [3.75, 4.29, 35.6], [1.92, 7.64, 35.33], [5.59, 7.64, 35.33], [1.75, 3.07, 34.74], [5.76, 3.07, 34.75], [7.59, 6.37, 34.42], [5.47, 10.3, 34.52], [2.03, 10.29, 34.52], [3.75, 12.53, 34.45], [3.76, 6.38, 34.31], [7.6, 0.14, 32.22], [7.59, 5.84, 32.05], [5.73, 3.81, 32.14], [1.78, 3.81, 32.14], [3.76, 0.03, 32.12], [1.86, 9.97, 31.9], [5.68, 9.97, 31.91], [1.82, 1.29, 31.14], [5.71, 1.29, 31.14], [7.6, 11.25, 30.89], [5.69, 7.5, 30.92], [1.83, 7.49, 30.92], [3.76, 5.78, 31.95], [3.77, 11.13, 30.84]], "largest_force_eV_per_A": 0.019}, "notes_on_the_results": {"warnings": ["The slab of Cd₂GeAs₄ carries a field, by which its levels are put 0.24 eV lower at the interface than in its middle. The values are less sure for that.", "Alone, the slab of Cd₂GeAs₄ has states deep in its gap, as a face that isn't fully reconstructed does. Its bare levels, the dipole and the work may therefore be far from a real surface's, and so may the line-up where the crystals hardly bond.", "In r²SCAN's narrower gaps the two crystals' bands overlap, so charge that passes between them may make the offsets too small.", "The joined cell has rearranged, moving an atom of As in Cd₂GeAs₄ by 1.4 Å, and another search could end elsewhere.", "Alone, the slab of Cd₂GeAs₄ has rearranged, moving an atom of As by 1.4 Å, much as in the joined cell. Its bare levels are that slab's, and the work is measured against it.", "The comparison with measurements had no search of the whole zone, and took every spin–orbit shift from r²SCAN, so it doesn't test how the edges of Cd₂GeAs₄ are found here."]}, "run_times": ["structure search with the learned potential PET-MAD and D3 (194 atoms): 309 s on 16 vCPUs (AMD EPYC).", "r²SCAN+rVV10 potentials and edges of a bulk crystal in our DFT code, 2 runs (3 to 28 atoms): 5 to 20 s each on 16 vCPUs (AMD EPYC, Intel Xeon).", "HSE06 band edges of a bulk crystal in our DFT code (3 atoms): 6 s on 16 vCPUs (AMD EPYC).", "HSE06 band edges of a bulk crystal in our DFT code (28 atoms): 53 s on 60 vCPUs (AMD EPYC).", "r²SCAN+rVV10 relaxation of a slab in our DFT code, 3 runs (96 to 194 atoms): 47 to 997 s each on 16 vCPUs (AMD EPYC).", "r²SCAN+rVV10 single point of a slab in our DFT code, 3 runs (96 to 194 atoms): 67 to 887 s each on 16 vCPUs (AMD EPYC).", "HSE06 band edges of SnSe₂, at listed points and over the zone, in our DFT code (3 atoms): 13 s on 16 vCPUs (AMD EPYC).", "HSE06 band edges of Cd₂GeAs₄, at listed points and over the zone, in our DFT code (28 atoms): 30 s on 16 vCPUs (AMD EPYC)."]}